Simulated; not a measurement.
{"material": "P-6m2 NbN(10-10) on P-4m2 InGaAs₂(001) [zincblende (100)]", "family": "metals on semiconductors and insulators", "design": {"substrate": "InGaAs2", "film": "NbN P-6m2", "fit": 1}, "method": "One abrupt interface between two stoichiometric slabs in vacuum, at 0 K, with the film strained to the substrate. Indices are on the axes of each space group's standard setting. Each crystal was relaxed beforehand in r²SCAN+rVV10 in VASP. The learned potential PET-MAD ranked its faces and endings, and with D3 chose the arrangement, and but for magnetic metals and some other magnets set the film's thinning and inner displacements and each slab's far face, which DFT holds as they are. r²SCAN+rVV10 in our DFT code (PAW, 480 eV, dipole correction) relaxed up to 6 Å on each side of the interface, and the same atoms of each slab alone, for up to three pairs of endings. The values are those of the pair with the highest work of separation less the cost of its two cuts, which is the potential's less what the bare slabs gain in DFT. Band edges are those of the unstrained bulk crystals in HSE06, plus any spin–orbit shift from r²SCAN in VASP, lined up by the atoms' potentials in each slab's middle, and followed to the interface along any field there.", "check_against_measurements": {"summary": "The barriers were compared with published measurements on 249 pairs, whatever face was measured and with a pair's two barriers related by its measured gap, and were 0.45 eV off for electrons and 0.53 for holes (root mean square), with the largest misses on wide gaps. Their differences between two substrates under one metal beat predicting none, though for electrons only narrowly without the gaps of over 5 eV, but those between two metals on one substrate didn't: they were 0.44 eV off against 0.38, though 70% of those measured at 0.2 eV or more had the right sign. The works were compared with those of 62 pairs, mostly from liquid drops on ceramics or glass and then raised by 28% (the median by which the solid metals' calculated surface energies exceed their liquids' measured surface tensions), and were 0.76 J/m² too high on average, most of all on nitrides, SiC and diamond, and their differences were worse than predicting none (1.04 against 0.54 J/m²). The dipole is unchecked. Where two metals' barriers were calculated to differ by 0.65 eV or more, the measured difference was typically a third of that, so a ranking of metals is the calculation's, and may not hold in real contacts. The 25 electron barriers that were calculated at 0.6 eV or less, with 1.5 eV or more for holes, were 0.5 eV too low on average. About a fifth of the library was added after this comparison: most of its magnets, ordered alloys and semimetals, every crystal of over 24 atoms, and those with Pr, Nd or a noble gas. Eleven electron barriers with those metals, seven of them Cr's, were then 0.77 eV off, or 0.43 without Cr on BN, which was 2.2 eV too low. Three more were stopped unfinished.", "properties": {"electron barrier": {"bar": "missed, with an error in a change of substrate of 0.63 eV, against a bar of 0.40 and 1.31 for predicting no change", "least_change_taken_as_resolved": "0.65 eV"}, "hole barrier": {"bar": "missed, with an error in a change of substrate of 0.80 eV, against a bar of 0.40 and 1.71 for predicting no change", "least_change_taken_as_resolved": "0.8 eV"}}, "failed": {"a barrier's change between two metals on one substrate": "an error of 0.44 eV, against a bar of 0.40 and 0.38 for predicting no change", "work of separation": "an error in a change of 1.04 J/m², against a bar of 0.45 and 0.54 for predicting no change"}}, "warnings": ["Under this face, InGaAs₂'s ordered cell has planes with unlike shares of In and Ga, where a random alloy's are alike. So its bare levels and the values belong to this ordering and ending, and needn't be the alloy's.", "InGaAs₂ is a small ordered cell, which stands for a crystal whose mixed atoms are usually disordered. Its gap and band edges may differ from a random one's by a few tenths of an eV.", "Nothing tests how far the two crystals would react in time, or whether this interface could be grown. Other faces, endings or oxygen contents can give very different values."], "caution": "Some of these results are doubtful; see the notes after them.", "substrate": {"formula": "InGaAs2", "space_group": "P-4m2", "lattice_lengths_A": [4.129, 4.129, 5.929], "face": "(001)", "cells_in_the_ending": 2, "outer_planes_before_relaxing": "Ga, As₂ at 1.4 Å, In₂ at 3.0 Å", "on_the_relaxed_bare_face": "each element's outermost atom lies at a depth of 0.0 Å for Ga, 0.0 Å for As and 1.7 Å for In", "hse06_gap_eV": 0.56, "r2scan_rvv10_gap_without_spin_orbit_coupling_eV": 0.33, "spin_orbit_coupling_included": true, "bare_ionisation_energy_eV": 4.89, "bare_electron_affinity_eV": 4.33}, "film": {"formula": "NbN", "space_group": "P-6m2", "lattice_lengths_A": [2.948, 2.948, 2.873], "face": "(10-10)", "cells_in_the_ending": 1, "outer_planes_before_relaxing": "N, Nb at 0.9 Å, N at 2.6 Å", "on_the_relaxed_bare_face": "each element's outermost atom lies at a depth of 0.0 Å for N and 0.6 Å for Nb", "note": "The lattice lengths are the unstrained crystal's, and the bare levels the strained film's.", "bare_work_function_eV": 5.58}, "fit": "4 cells of NbN(10-10) on 2 of InGaAs₂(001), with [1-210] along [110], in 34.1 Å² and 72 atoms; the film is strained by +1.6% and −1.0% in the plane and −0.1% along its normal", "values": {"electron_barrier_eV": 0.72, "hole_barrier_eV": -0.16, "work_of_separation_J_per_m2": 0.82, "shortest_distance_across_A": 1.97, "interface_dipole_eV": 0.53}, "standard_errors": {"electron_barrier_eV": 0.2, "hole_barrier_eV": 0.2, "interface_dipole_eV": 0.2}, "definitions": {"electron_barrier_eV": "The substrate's conduction edge less the Fermi level.", "hole_barrier_eV": "The Fermi level less the substrate's valence edge.", "work_of_separation_J_per_m2": "The energy to part the interface into two relaxed slabs, with the film still strained.", "shortest_distance_across_A": "The shortest distance between an atom of the substrate and one of the film.", "interface_dipole_eV": "How far joining raises the film's levels against the substrate's, from where a common vacuum level puts them.", "standard_errors": "Rough allowances for tied endings, a field in a slab, charge in r²SCAN's bands or a semimetal's gap on the k-mesh. They aren't statistical, and leave out the method's own error."}, "search": ["the learned potential PET-MAD, with D3's dispersion, relaxed 32 placings of 2 pairs of endings, and has a work of separation of 0.92 J/m² for this one", "InGaAs₂(001) is made neutral by a partly filled outer plane, and ends, before relaxing and in 2 cells of its face, in Ga, As₂ at 1.4 Å, In₂ at 3.0 Å", "NbN ends, before relaxing and in one cell of its face, in N, Nb at 0.9 Å, N at 2.6 Å", "InGaAs₂'s indices are on its ordered cell's axes, and its (001) is the (100) face of its parent zincblende"], "other_endings": ["in the same DFT with InGaAs₂ ending in In, As₂ at 1.6 Å, Ga₂ at 3.0 Å, which ranks 0.07 J/m² behind: electron barrier 0.73 eV, hole barrier −0.17 eV, dipole +0.88 eV and work of separation 0.80 J/m², with a bare ionisation energy of 4.52 eV for InGaAs₂ and N–In nearest across (its joined cell's furthest atom, of In, moved 0.79 Å; less sure, for charge in r²SCAN's own bands and a negative barrier)"], "bonding": "shortest distance across 1.97 Å (N–Ga, the film's atom first); contacts within 1.17 times their covalent radii and 0.7 Å of both atoms' shortest: N–Ga 2.9 per nm² at 1.97 Å, Nb–As 5.9 per nm² at 3.24 Å", "structure": {"cell_A": [[4.129, 4.129, 0.0], [-4.129, 4.129, 0.0], [0.0, 0.0, 48.0]], "symbols": "Ga As As In In As As Ga Ga As As In In As As Ga Ga As As In In As As Ga Ga As As In In As As Ga Nb N Nb N Nb N Nb N Nb N Nb N Nb N Nb N Nb N Nb N Nb N Nb N Nb N Nb N Nb N Nb N Nb N Nb N Nb N Nb N", "substrate_atoms": 32, "positions_from_the_learned_potential_A": [[-2.06, 6.19, 6.72], [2.06, 4.36, 6.75], [-2.07, 3.89, 6.76], [-0.0, 8.25, 8.44], [-0.0, 4.12, 8.45], [0.0, 6.19, 10.06], [-0.0, 2.06, 10.06], [2.06, 2.06, 11.42], [-2.06, 2.06, 11.42], [2.06, 4.13, 12.78], [-2.06, 4.13, 12.78], [0.0, 0.0, 14.38], [0.0, 4.13, 14.38], [0.0, 6.19, 15.98], [0.0, 2.06, 15.98], [2.06, 2.06, 17.35], [-2.06, 2.06, 17.35], [2.06, 4.13, 18.71], [-2.06, 4.13, 18.71], [0.0, 0.0, 20.31], [0.0, 4.13, 20.31], [0.0, 6.19, 21.91], [0.0, 2.06, 21.91], [2.06, 2.06, 23.27], [-2.06, 2.06, 23.27], [2.07, 4.13, 24.62], [-2.06, 4.13, 24.62], [0.0, 0.0, 26.25], [0.0, 4.13, 26.25], [-0.25, 6.2, 27.86], [0.24, 2.07, 27.87], [2.06, 6.19, 28.38], [-0.01, 2.07, 41.28], [4.12, 4.13, 40.44], [3.09, 5.16, 38.76], [3.09, 3.1, 37.89], [-0.01, 2.06, 36.2], [4.12, 4.13, 35.34], [3.09, 5.16, 33.64], [3.09, 3.1, 32.81], [2.06, 4.1, 31.07], [4.12, 4.13, 30.42], [2.06, 4.13, 41.28], [2.06, 2.06, 40.44], [1.02, 3.09, 38.76], [1.02, 1.03, 37.89], [2.06, 4.13, 36.2], [2.06, 2.06, 35.34], [1.02, 3.1, 33.64], [1.03, 1.03, 32.81], [0.03, 2.07, 31.01], [2.06, 2.06, 30.46], [-2.07, 4.13, 41.28], [2.06, 6.19, 40.44], [1.02, 7.22, 38.76], [1.02, 5.16, 37.89], [-2.07, 4.13, 36.2], [2.06, 6.19, 35.34], [1.03, 7.22, 33.64], [1.03, 5.16, 32.79], [-0.04, 6.19, 31.01], [2.06, 6.19, 30.34], [-0.01, 6.2, 41.28], [-0.01, 4.13, 40.44], [-1.04, 5.16, 38.76], [-1.04, 3.1, 37.89], [-0.01, 6.19, 36.2], [-0.01, 4.13, 35.34], [-1.03, 5.16, 33.64], [-1.04, 3.09, 32.79], [-2.08, 4.16, 31.07], [-0.01, 4.13, 30.42]], "relaxed_positions_A": [[-2.06, 6.19, 6.72], [2.06, 4.36, 6.75], [-2.07, 3.89, 6.76], [-0.0, 8.25, 8.44], [-0.0, 4.12, 8.45], [0.0, 6.19, 10.06], [-0.0, 2.06, 10.06], [2.06, 2.06, 11.42], [-2.06, 2.06, 11.42], [2.06, 4.13, 12.78], [-2.06, 4.13, 12.78], [0.0, 0.0, 14.38], [0.0, 4.13, 14.38], [0.0, 6.19, 15.98], [0.0, 2.06, 15.98], [2.06, 2.06, 17.35], [-2.06, 2.06, 17.35], [2.06, 4.13, 18.71], [-2.06, 4.13, 18.71], [0.0, 0.0, 20.31], [0.0, 4.13, 20.31], [0.0, 6.19, 21.91], [0.0, 2.06, 21.91], [2.06, 2.06, 23.27], [-2.06, 2.06, 23.27], [2.06, 4.14, 24.61], [-2.06, 4.12, 24.61], [-0.0, -0.0, 26.23], [-0.0, 4.13, 26.24], [-0.23, 6.2, 27.83], [0.22, 2.06, 27.83], [2.06, 6.19, 28.44], [-0.01, 2.07, 41.35], [4.12, 4.13, 40.51], [3.09, 5.16, 38.83], [3.09, 3.1, 37.97], [-0.01, 2.06, 36.27], [4.12, 4.13, 35.42], [3.09, 5.16, 33.71], [3.09, 3.1, 32.88], [2.06, 4.11, 31.14], [4.12, 4.13, 30.52], [2.06, 4.13, 41.35], [2.06, 2.06, 40.51], [1.02, 3.09, 38.83], [1.02, 1.03, 37.97], [2.06, 4.13, 36.27], [2.06, 2.06, 35.42], [1.02, 3.1, 33.71], [1.03, 1.02, 32.88], [0.02, 2.06, 31.07], [2.06, 2.06, 30.58], [-2.07, 4.13, 41.35], [2.06, 6.19, 40.51], [1.02, 7.22, 38.83], [1.02, 5.16, 37.97], [-2.07, 4.13, 36.27], [2.06, 6.19, 35.42], [1.03, 7.22, 33.71], [1.04, 5.16, 32.85], [-0.03, 6.19, 31.07], [2.06, 6.19, 30.41], [-0.01, 6.2, 41.35], [-0.01, 4.13, 40.51], [-1.04, 5.16, 38.83], [-1.04, 3.1, 37.97], [-0.01, 6.19, 36.27], [-0.0, 4.13, 35.42], [-1.04, 5.16, 33.71], [-1.05, 3.09, 32.85], [-2.07, 4.15, 31.14], [-0.01, 4.13, 30.52]], "largest_force_eV_per_A": 0.049}, "notes_on_the_results": {"known_limit": "Against measurements of liquid metals on crystals with a gap, this method's works of separation did worse than predicting no change. They are those of ideal, clean faces, and can be many times the measured ones, above all on diamond, SiC and nitrides. ", "warnings": ["InGaAs₂'s bare levels, and so the dipole, are those of its partly filled plane, and may be far from a real surface's. So may the line-up, where the crystals hardly bond.", "The Fermi level has reached r²SCAN's own valence band, whose carriers hold it back, so the barriers are less sure. The edges are read just behind the relaxed atoms.", "A negative barrier's size isn't reliable, since the edges were corrected after the charge had settled, and the k-mesh misses the band's extremum. It means that there is little or no barrier, and that the other is about the gap.", "Alone, the slab of InGaAs₂ has rearranged, moving an atom of Ga by 1.2 Å, much as in the joined cell. Its bare levels are that slab's, and the work is measured against it."]}, "run_times": ["structure search with the learned potential PET-MAD and D3 (72 atoms): 185 s on 16 vCPUs (AMD EPYC).", "r²SCAN+rVV10 potentials and edges of a bulk crystal in our DFT code (4 atoms): 6 s on 16 vCPUs (AMD EPYC).", "HSE06 band edges of a bulk crystal in our DFT code (4 atoms): 7 s on 16 vCPUs (AMD EPYC).", "r²SCAN+rVV10 relaxation of a slab in our DFT code, 5 runs (32 to 72 atoms): 41 to 268 s each on 16 vCPUs (AMD EPYC, Intel Xeon).", "r²SCAN+rVV10 single point of a slab in our DFT code, 5 runs (32 to 72 atoms): 41 to 166 s each on 16 vCPUs (AMD EPYC)."]}